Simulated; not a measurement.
{"title": "Diffusion of Br through MoSi₂, as an interstitial", "series": ["Br in silicides, between the sites", "Light impurities in MoSi₂, between the sites"], "method": "Plane-wave PAW DFT in VASP 6.6.1, in a neutral periodic cell of the ideal crystal, of fixed size, with no spin–orbit coupling. The supercells have no spin, though PBEsol tested the guest's main structures for a moment. The learned potentials PET-OMat-S 1.0 and PET-MAD-S 1.6 proposed structures and shaped the optimiser's steps, and give none of the values. r²SCAN relaxed them with quicker settings: a coarse 2×2×2 k-mesh, a smearing of 0.2 eV, a cutoff of 400 eV, and softer PAW datasets, some with fewer semicore shells. Those also gave the guest's force constants, by central differences with the host held still. Its final energies are single points at 500 eV, with the recommended or harder datasets, on a 4×4×4 mesh in the coarse mesh's density (Harris's energy), extrapolated from a smearing of 0.1 eV to none. For those each structure was given any symmetry that it had within 0.1 Å, and stretched to those datasets' lattice, which was relaxed at 800 eV. r²SCAN+rVV10, PBEsol and RPBE gave single points at those structures on the coarse mesh, stretched to each one's own lattice (for r²SCAN+rVV10 only to first order, by the pressure), and take r²SCAN's correction for the mesh and its force constants. Each relaxed its own gases and elements.", "search": "Between them the potentials found 29 forms and tried 160 paths. r²SCAN's runs on those that could matter numbered 54 for single points, 3 for relaxations and 8 for searches for saddles. Each new saddle that converged was followed down to its ends. Twenty random cases were searched again, harder and from another seed but with the same potentials. They gave no path that was over 0.02 eV (1%) lower. The guest may push out a host atom that stays near, but the crystal has no other defect. In a real film, grain boundaries are often much faster than the lattice.", "definitions": "A migration barrier is the highest saddle of the lowest path found on which the guest can travel without end in those directions, over its lowest form. Directions are on the conventional cell's three axes. The diffusivity is a lone interstitial's, from harmonic transition-state theory for each hop found, summed over the crystal's network of them. It counts only the guest's own vibrations, and leaves out the host's, tunnelling, recrossing, expansion, melting and changes of phase. The theory fails where a barrier is under a few kT, and an error of 0.1 eV is 0.75 decades at 400 °C. The activation energy and D₀ are those of the tangent to ln D against 1/kT. The permeability is the interstitials' steady flux times a film's thickness, with 1 bar of each named gas on one side and no guest on the other. It assumes a dilute solution, surfaces in equilibrium with the gases, and that no compound of the guest forms, so under a reactive gas it's only a coefficient, to be scaled down to the guest's real activity. A relaxation volume is the defect's swelling of the crystal at a fixed shape: the rise in the cell's pressure times its volume, over the bulk modulus for an even scaling of the perfect crystal. A free crystal's can differ much where the crystal is anisotropic or its atoms shift under pressure, and a small one even in sign. The strain energy is roughly what the even swelling would release, and hasn't been taken off.", "known_errors": "We found no sound measurement for this sort of guest and host, so these values are unchecked. In tests, a still finer mesh moved barriers by up to 0.04 eV (3%) in eight cases, harder datasets at 600 eV by up to 0.01 eV (1%) in six, and a self-consistent density by as much in five. The fine mesh's own correction can be 0.2 eV (about 10%), so the path that the coarse one chose may not be quite the lowest. The cell's size wasn't tested. Relaxation volumes come from the coarse mesh, and were up to 12% off for five interstitials, and probably about 20% for copper's vacancy, though one doubtful test gave 50%. A hop that seemed to lie well under the highest had only one single point, which can miss its top.", "doubts": ["Some of these results are doubtful; see the notes after them."], "host": {"name": "MoSi₂", "structure": "tetragonal MoSi₂ type", "space_group": "I4/mmm (139)", "r²SCAN lattice constants, Å": [3.204, 3.204, 7.823], "r²SCAN bulk modulus, under a uniform stretch with no relaxation, GPa": 222, "supercell": "192 sites, about 15 Å or more from their images", "formation energy, eV per atom": {"r²SCAN": -0.46, "r²SCAN+rVV10": -0.49, "PBEsol": -0.6, "RPBE": -0.47}, "r²SCAN mean Bader charges, e": {"Mo": 0.13, "Si": -0.07}}, "traps": "In r²SCAN, the Mo vacancy binds this guest by 5.30 eV. In r²SCAN, the Si vacancy binds this guest by 7.16 eV. With vacancies in equilibrium, r²SCAN has at most about 10^-35 of the guests as interstitials at 400 °C. So a measured diffusivity would be that much lower, unless the guest moves faster with vacancies, which wasn't calculated. Such traps lower the effective diffusivity, but not the steady permeation by interstitials.", "values": {"migration barrier within the (0 0 1) plane, eV": {"static": {"r²SCAN": 1.69, "r²SCAN+rVV10": 1.7, "PBEsol": 1.48, "RPBE": 1.48}, "with zero-point energies": {"r²SCAN": 1.69, "r²SCAN+rVV10": 1.69, "PBEsol": 1.47, "RPBE": 1.47}}, "migration barrier in all three dimensions, eV": {"static": {"r²SCAN": 2.61, "r²SCAN+rVV10": 2.66, "PBEsol": 2.49, "RPBE": 2.36}, "with zero-point energies": {"r²SCAN": 2.6, "r²SCAN+rVV10": 2.65, "PBEsol": 2.48, "RPBE": 2.35}}, "agreement": "r²SCAN, r²SCAN+rVV10, PBEsol and RPBE put the lowest static barrier from 1.48 to 1.70 eV, a spread of 13% of r²SCAN's value.", "directions": "At its barrier, travel within the (0 0 1) plane is by separate channels or layers that run different ways, and one guest keeps to one of them. They meet 2.07 eV over the lowest form, in r²SCAN with the quicker settings.", "diffusivity in the fastest direction": {"direction, in r²SCAN at 400 °C": "within the (0 0 1) plane", "log₁₀ D, with D in m²/s": {"100 °C": {"r²SCAN": -30.1, "r²SCAN+rVV10": -30.2, "PBEsol": -27.0, "RPBE": -27.1}, "400 °C": {"r²SCAN": -20.0, "r²SCAN+rVV10": -20.1, "PBEsol": -18.2, "RPBE": -18.3}, "800 °C": {"r²SCAN": -15.4, "r²SCAN+rVV10": -15.4, "PBEsol": -14.2, "RPBE": -14.3}}, "activation energy at 400 °C, eV": {"r²SCAN": 1.67, "r²SCAN+rVV10": 1.67, "PBEsol": 1.45, "RPBE": 1.45}, "log₁₀ D₀ at 400 °C, with D₀ in m²/s": {"r²SCAN": -7.5, "r²SCAN+rVV10": -7.6, "PBEsol": -7.4, "RPBE": -7.4}}, "diffusivity in the slowest direction": {"direction, in r²SCAN at 400 °C": "along [0 0 1]", "log₁₀ D, with D in m²/s": {"100 °C": {"r²SCAN": -41.2, "r²SCAN+rVV10": -41.8, "PBEsol": -39.5, "RPBE": -37.7}, "400 °C": {"r²SCAN": -25.4, "r²SCAN+rVV10": -25.8, "PBEsol": -24.5, "RPBE": -23.5}, "800 °C": {"r²SCAN": -18.1, "r²SCAN+rVV10": -18.3, "PBEsol": -17.6, "RPBE": -16.9}}, "activation energy at 400 °C, eV": {"r²SCAN": 2.62, "r²SCAN+rVV10": 2.67, "PBEsol": 2.5, "RPBE": 2.36}, "log₁₀ D₀ at 400 °C, with D₀ in m²/s": {"r²SCAN": -5.8, "r²SCAN+rVV10": -5.8, "PBEsol": -5.8, "RPBE": -5.8}}, "log₁₀ of the permeability in the fastest direction, in atoms m⁻¹ s⁻¹": {"under Br₂": {"100 °C": {"r²SCAN": -131.5, "r²SCAN+rVV10": -129.7, "PBEsol": -121.3, "RPBE": -126.0}, "400 °C": {"r²SCAN": -65.3, "r²SCAN+rVV10": -64.3, "PBEsol": -59.5, "RPBE": -62.2}, "800 °C": {"r²SCAN": -34.6, "r²SCAN+rVV10": -34.0, "PBEsol": -30.9, "RPBE": -32.6}}, "under HBr and H₂": {"100 °C": {"r²SCAN": -139.2, "r²SCAN+rVV10": -137.3, "PBEsol": -128.8, "RPBE": -132.8}, "400 °C": {"r²SCAN": -69.8, "r²SCAN+rVV10": -68.7, "PBEsol": -63.9, "RPBE": -66.2}, "800 °C": {"r²SCAN": -37.5, "r²SCAN+rVV10": -36.9, "PBEsol": -33.8, "RPBE": -35.2}}}}, "the lowest form, in r²SCAN": {"form": "The guest is on a site of Si, 0.05 Å from its centre. Site with no atom of its own within 0.7 Å: Si (2.6 Å from the guest). An atom of Si (2.9 Å from the guest) lies off the sites, or shares one. An atom of Si (3.4 Å from the guest) lies off the sites, or shares one.", "guest's nearest atoms' distances, Å": {"Mo": [2.58, 2.75, 2.75, 2.76, 2.76], "Si": [2.72, 2.72, 2.75, 2.75, 2.92, 3.21, 3.23, 3.23, 3.26]}, "guest's Bader charge, e": -0.56, "guest's Bader volume, Å³": 16.7, "quanta of the guest's vibrations, meV": [22, 23, 24], "relaxation volume, Å³": 27.2, "strain energy of the fixed cell, eV": 0.2, "atoms around the guest (x y z from it, Å)": "Mo -0.02 0.00 2.58; Si 1.66 -1.70 1.32; Si 1.66 1.70 1.32; Si -1.71 1.69 1.32; Si -1.71 -1.69 1.32; Mo 1.67 -1.72 -1.35; Mo 1.67 1.72 -1.35; Mo -1.71 -1.69 -1.34; Mo -1.71 1.69 -1.34; Si -0.83 0.00 -2.80; Si 3.21 0.00 -0.03; Si -0.02 3.23 -0.03; Si -0.02 -3.23 -0.03; Si -3.26 0.00 -0.03; Si 1.38 0.00 -3.11"}, "the highest saddle for travel within the (0 0 1) plane, in r²SCAN": {"on a hop in which": "an atom of Si moves 1.61 Å and an atom of Si moves 1.43 Å", "form": "The guest is on a site of Si, 0.38 Å from its centre. Site with no atom of its own within 0.7 Å: Si (2.8 Å from the guest). An atom of Si (2.3 Å from the guest) lies off the sites, or shares one. An atom of Si (3.4 Å from the guest) lies off the sites, or shares one.", "guest's nearest atoms' distances, Å": {"Si": [2.31, 2.58, 2.58, 2.76, 2.95], "Mo": [2.5, 2.53, 2.63, 2.95, 3.0]}, "guest's Bader charge, e": -0.73, "guest's Bader volume, Å³": 16.0, "quanta of the guest's vibrations, meV": [23, 26, 29], "relaxation volume, Å³": 28.7, "strain energy of the fixed cell, eV": 0.22, "atoms around the guest (x y z from it, Å)": "Si 2.07 -0.44 -0.92; Mo -1.29 1.64 1.38; Mo -1.32 -1.65 1.40; Si -1.38 -1.71 -1.34; Si -1.37 1.74 -1.33; Mo 0.33 0.03 -2.61; Si 0.40 -0.01 2.73; Si -2.94 0.00 0.07; Mo 2.04 1.63 1.38; Mo 2.07 -1.67 1.40; Si 2.00 1.86 -1.29; Si 0.34 3.23 0.09; Si 0.07 -3.28 0.15; Si 1.95 -2.70 -0.89"}, "the highest saddle for travel in all three dimensions, in r²SCAN": {"on a hop in which": "the guest moves 1.86 Å, an atom of Si moves 1.62 Å and an atom of Si moves 1.62 Å", "form": "The guest lies 1.45 Å from the nearest site, which is one of Si. Sites with no atom of their own within 0.7 Å: Si (1.5 Å from the guest), Si (1.5 Å from the guest). An atom of Si (2.3 Å from the guest) lies off the sites, or shares one. An atom of Si (2.3 Å from the guest) lies off the sites, or shares one.", "guest's nearest atoms' distances, Å": {"Si": [2.3, 2.3, 2.49, 2.49], "Mo": [2.54, 2.54, 2.91, 2.91]}, "guest's Bader charge, e": -0.95, "guest's Bader volume, Å³": 17.1, "quanta of the guest's vibrations across the path, meV": [24, 26], "relaxation volume, Å³": 32.7, "strain energy of the fixed cell, eV": 0.29, "atoms around the guest (x y z from it, Å)": "Si 2.23 -0.37 0.40; Si -0.37 2.23 -0.40; Si -0.49 -2.35 -0.67; Si -2.35 -0.49 0.67; Mo -0.39 1.44 2.06; Mo 1.44 -0.39 -2.06; Mo -0.46 -2.08 1.99; Mo -2.08 -0.46 -1.99; Si 2.92 1.43 -0.79; Si 1.43 2.92 0.79; Si -0.35 1.16 -3.18; Si 1.16 -0.35 3.18"}, "path": {"about": "These hops can be repeated without end, with any steps between forms that differ by under 0.35 Å, which are taken to have no barrier and aren't listed. Energies here are r²SCAN's with the quicker settings, which can be 0.1 eV or more off, over form A, which is the lowest. A form with no energy wasn't fully relaxed in DFT, and its shape may be a learned potential's. A is in none of these hops, so the barrier includes their forms' height over it, and reaching them from A may cost more.", "forms": {"A": {"energy, eV": 0.0, "form": "The guest is on a site of Si, 0.05 Å from its centre. Site with no atom of its own within 0.7 Å: Si (2.6 Å from the guest). An atom of Si (2.9 Å from the guest) lies off the sites, or shares one. An atom of Si (3.4 Å from the guest) lies off the sites, or shares one.", "guest's nearest atoms' distances, Å": {"Mo": [2.58, 2.75, 2.75, 2.76, 2.76], "Si": [2.72, 2.72, 2.75, 2.75, 2.92, 3.21, 3.23, 3.23, 3.26]}}, "B": {"energy, eV": null, "form": "The guest is on a site of Si, 0.08 Å from its centre. An atom of Si (3.7 Å from the guest) lies off the sites, or shares one.", "guest's nearest atoms' distances, Å": {"Mo": [2.6, 2.64, 2.66, 2.73, 2.73], "Si": [2.63, 2.69, 2.72, 2.73, 2.73, 3.19, 3.21, 3.28, 3.28]}}, "C": {"energy, eV": 1.18, "form": "The guest is on a site of Si, 0.56 Å from its centre. An atom of Si (2.3 Å from the guest) lies off the sites, or shares one.", "guest's nearest atoms' distances, Å": {"Si": [2.25, 2.51, 2.51, 2.81, 2.82], "Mo": [2.45, 2.45, 2.62]}}, "D": {"energy, eV": null, "form": "The guest lies 1.62 Å from the nearest site, which is one of Si. Sites with no atom of their own within 0.7 Å: Si (1.6 Å from the guest), Si (1.6 Å from the guest). An atom of Si (2.3 Å from the guest) lies off the sites, or shares one. An atom of Si (2.3 Å from the guest) lies off the sites, or shares one.", "guest's nearest atoms' distances, Å": {"Mo": [2.29, 2.29], "Si": [2.34, 2.34, 2.51, 2.51, 2.83, 2.83]}}}, "hops": [{"from": "B", "to": "C", "in which": "an atom of Si moves 1.61 Å and an atom of Si moves 1.43 Å", "top, eV": 1.67}, {"from": "C", "to": "D", "in which": "the guest moves 1.11 Å and an atom of Si moves 1.02 Å", "top, eV": 1.65}, {"from": "D", "to": "C", "in which": "the guest moves 1.11 Å and an atom of Si moves 1.02 Å", "top, eV": 1.65}, {"from": "C", "to": "B", "in which": "an atom of Si moves 1.61 Å and an atom of Si moves 1.43 Å", "top, eV": 1.67}, {"from": "B", "to": "B", "top, eV": null, "note": "No saddle was shown to join these forms. The path is a learned potential's or a straight one, which DFT checked only by single points."}]}, "notes_on_the_results": {"doubts": ["Vacancies' energies converge slowly with the cell's size in MoSi₂ and WSi₂. ", "In the lowest interstitial at least one of the host's atoms has left its own site, which may take a high barrier. The values assume that such an atom stays near, though it may go off altogether and leave the guest with a vacancy.", "The fixed cell holds 0.29 eV of strain with the highest saddle of a further direction, and in a larger one its energy would probably be lower by half of that or more.", "At a limiting saddle it's mostly the host's atoms that move, so its prefactor assumes a quantum of 20 meV for them."]}, "run_times": ["a perfect crystal, relaxed in r²SCAN in VASP, 4 runs (1 to 3 atoms): 74 to 603 s each on 32 vCPUs (AMD EPYC, Intel Xeon).", "a perfect crystal, relaxed in PBEsol in VASP, 3 runs (1 to 3 atoms): 35 to 330 s each on 32 vCPUs (AMD EPYC).", "a perfect crystal, relaxed in RPBE in VASP, 3 runs (1 to 3 atoms): 33 to 336 s each on 32 vCPUs (AMD EPYC, Intel Xeon).", "a perfect crystal, relaxed in r²SCAN+rVV10 in VASP, 3 runs (1 to 3 atoms): 50 to 656 s each on 32 vCPUs (AMD EPYC).", "a reference gas, relaxed in r²SCAN in VASP, with its vibrations, 3 runs (2 atoms): 171 to 225 s each on 16 vCPUs (AMD EPYC).", "a reference gas, relaxed in PBEsol in VASP, with its vibrations, 3 runs (2 atoms): 78 to 195 s each on 16 vCPUs (AMD EPYC).", "a reference gas, relaxed in RPBE in VASP, with its vibrations, 3 runs (2 atoms): 80 to 177 s each on 16 vCPUs (AMD EPYC).", "a reference gas, relaxed in r²SCAN+rVV10 in VASP, with its vibrations, 3 runs (2 atoms): 389 to 766 s each on 16 vCPUs (AMD EPYC).", "single points in r²SCAN and r²SCAN+rVV10 in VASP, with Bader charges by critic2, and r²SCAN's levels on the fine mesh, 8 runs (192 to 193 atoms): 5,905 to 15,867 s each on 32 vCPUs (AMD EPYC, Intel Xeon).", "a PBEsol single point in VASP, on the coarse mesh, 8 runs (192 to 193 atoms): 1,673 to 2,799 s each on 16 vCPUs (AMD EPYC).", "a RPBE single point in VASP, on the coarse mesh, 8 runs (192 to 193 atoms): 1,788 to 4,916 s each on 16 vCPUs (AMD EPYC, Intel Xeon).", "a search for forms and paths with the learned potential PET-OMat-S 1.0, which only proposes structures (193 atoms): 1,333 s on 8 vCPUs (Intel Xeon).", "a search for forms and paths with the learned potential PET-MAD-S 1.6, which only proposes structures (193 atoms): 2,955 s on 8 vCPUs (AMD EPYC).", "the choice of the next runs, with any further paths from the learned potential PET-OMat-S 1.0, 11 runs: 2 to 159 s each on 4 vCPUs (AMD EPYC, Intel Xeon).", "a r²SCAN single point in VASP, to screen a proposed structure, 54 runs (193 atoms): 1,320 to 4,473 s each on 16 vCPUs (AMD EPYC, Intel Xeon).", "a r²SCAN relaxation in VASP, with the guest's force constants, 3 runs (193 atoms): 6,937 to 12,198 s each on 32 vCPUs (AMD EPYC).", "a r²SCAN search for a saddle in VASP, with the guest's force constants and a descent to its ends, 7 runs (193 atoms): 8,825 to 14,301 s each on 32 vCPUs (AMD EPYC, Intel Xeon).", "a r²SCAN search for a saddle in VASP, from an elastic band, with the guest's force constants and a descent to its ends (193 atoms): 16,181 s on 32 vCPUs (AMD EPYC).", "PBEsol single points in VASP, with and without spin, 2 runs (193 atoms): 4,916 to 5,200 s each on 16 vCPUs (AMD EPYC)."]}